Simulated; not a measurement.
{"formula": "Y10Sn3As3", "space_group": "P-62m", "property": "plasma frequency and Fermi velocity", "method": {"name": "r²SCAN", "program": "The DFT code and BoltzTraP2 26.3.1", "known_error": "In our tests on 28 metals, its plasma frequencies missed the measured ones by 13% in the median and were mostly too high, most of all in the magnets Fe and FeSn, at 1.7 and 2.6 times the measured."}, "notes": ["BoltzTraP2 interpolated the bands from 297 irreducible k-points. The sums over the Fermi surface are at 300 K, without spin–orbit coupling. The plasma frequency is Drude's, unscreened. All electrons are taken to have one mean free path λ, which isn't calculated. Correlations that make electrons heavier are left out."], "values": {"plasma_frequency_eV": 1.84, "rms_fermi_velocity_1e5_m_per_s": 2.53, "resistivity_times_mean_free_path_1e-16_ohm_m2": 39.0, "lowest_plasma_frequency_eV": 1.74, "highest_plasma_frequency_eV": 2.03, "resistivity_times_mean_free_path_along_best_axis_1e-16_ohm_m2": 34.5, "resistivity_times_mean_free_path_along_worst_axis_1e-16_ohm_m2": 41.7}, "structure": {"cell": {"a": 8.734, "c": 6.385}, "sites": [["Y", "3f", 0.2433, 0, 0], ["Y", "3g", 0.7547, 0, 0.5], ["Y", "4h", "1/3", "2/3", 0.2579], ["Sn", "3f", 0.6065, 0, 0], ["As", "3g", 0.3836, 0, 0.5]], "relaxed_in": "r²SCAN", "starting_structure": "a guess, made by putting other elements into a structure that a learned potential had relaxed, and scaling its cell"}, "ground_state": {"method": "r²SCAN", "program": "dft", "energy_above_hull_meV_per_atom": 86, "magnetic_order": "none"}, "notes_on_the_results": {"notes": ["The plasma frequency is 1.74 eV in the ab plane and 2.03 along c, with a root mean square of 1.84. On their own k-mesh, these sums have 0.54 states per eV and atom at the Fermi level.", "The resistivity times λ is 41.7 × 10⁻¹⁶ Ω m² in the ab plane and 34.5 along c, with a harmonic mean of 39.0."]}, "run_times": {"this_property": ["r²SCAN single point with band energies, 7 runs (16 atoms, 150 k-points): from 18 s (bands at 30 k-points) to 95 s (bands at 320 k-points) on 16 vCPUs, summing to 6.2 min.", "BoltzTraP2, band interpolation and Boltzmann transport, 4 runs (16 atoms, 7 bands): from 4 s (30 irreducible k-points) to 5 s (297 irreducible k-points) on 4 vCPUs (AMD EPYC), summing to 17 s.", "Together these used 1.7 vCPU-hours."]}}